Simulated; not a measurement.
{"material": "F-43m CuI(110) on P3₂21 SiO₂(01-11)", "family": "junctions of semiconductors and insulators", "design": {"substrate": "SiO2", "film": "CuI", "fit": 1}, "method": "One abrupt interface between two stoichiometric slabs in vacuum, at 0 K, with the film strained to the substrate. Indices are on the axes of each space group's standard setting. Each crystal was relaxed beforehand in r²SCAN+rVV10 in VASP. The learned potential PET-MAD ranked its faces and endings, and with D3 chose the arrangement, and but for magnetic metals and some other magnets set the film's thinning and inner displacements and each slab's far face, which DFT holds as they are. r²SCAN+rVV10 in our DFT code (PAW, 480 eV, dipole correction) relaxed up to 6 Å on each side of the interface, and the same atoms of each slab alone, for up to three pairs of endings. The values are those of the pair with the highest work of separation less the cost of its two cuts, which is the potential's less what the bare slabs gain in DFT. That pair's bare substrate is then looked up in a table, made once beforehand, of the slabs that this library's calculations relaxed for the same cut of that face. The lowest in the same cell and on the same k-mesh is taken, unless one on another mesh, or in a smaller cell that tiles this one, is clearly lower. Any with more paired anions is passed over. The table's slab is run as it stands, in this cell and on this k-mesh, and here it's 0.37 J/m² lower than the search's own. So the work of separation, the substrate's bare levels and the dipole are that slab's. The bare film is the search's own, and may not be its lowest. The film is then joined to that slab again, as it is wherever under 0.5 J/m² of work is left. On that build the new cell ends 0.23 J/m² below the first, so it's reported, and its positions from the learned potential are that placing's. The single points of both bare slabs are then that build's too, as are the bulk runs that line the slabs up. HSE06's edges are from an earlier build, and keep the places that they have there against the middle of r²SCAN+rVV10's gap. Band edges are those of the unstrained bulk crystals in HSE06, plus any spin–orbit shift, lined up by the atoms' potentials in each slab's middle, and followed to the interface along any field there. The spin–orbit shifts of CuI are from r²SCAN in VASP.", "check_against_measurements": {"summary": "The valence offsets were compared with published measurements on 103 pairs, whatever face was measured, and the conduction offsets on 40, many of them derived from measured gaps. They were 0.91 and 0.93 eV off (root mean square). Half of the valence offsets were within 0.38 eV, but 19 missed by over 1 eV, and the worst by 3.9 eV. Sorted afterwards, those with a face that is said to be made neutral by a partly filled plane, or with a warning of a field, did no better than predicting no change, and those with a gap of over 6 eV were about 1.2 eV off. The work and the dipole are unchecked. About a fifth of the library was added after this comparison: most of its magnets, ordered alloys and semimetals, every crystal of over 24 atoms, and those with Pr, Nd or a noble gas.", "properties": {"valence offset": {"bar": "missed, with a mean error in a change of 0.92 eV, against a bar of 0.35 and 1.76 for predicting no change", "least_change_taken_as_resolved": "0.95 eV"}, "conduction offset": {"bar": "missed, with a mean error in a change of 0.70 eV, against a bar of 0.35 and 1.42 for predicting no change", "least_change_taken_as_resolved": "0.95 eV"}}}, "known_limit": "Our DFT code often warns that a k-mesh, which is shifted off Γ, lacks the crystal's symmetry. For 107 bulk crystals with that warning, the HSE06 gaps were within 0.1 eV of VASP's. Its effect on the slabs is untested.", "warnings": ["Nothing tests how far the two crystals would react in time, or whether this interface could be grown. Other faces, endings or oxygen contents can give very different values."], "caution": "Some of these results are doubtful; see the notes after them.", "substrate": {"formula": "SiO2", "space_group": "P3_221", "lattice_lengths_A": [4.874, 4.874, 5.383], "face": "(01-11)", "cells_in_the_ending": 1, "outer_planes_before_relaxing": "O, SiO at 0.9 Å, SiO₂ at 1.3 Å, SiO at 1.7 Å", "on_the_relaxed_bare_face": "each element's outermost atom lies at a depth of 0.0 Å for O and 0.9 Å for Si", "hse06_gap_eV": 7.86, "r2scan_rvv10_gap_without_spin_orbit_coupling_eV": 6.59, "spin_orbit_coupling_included": false, "bare_ionisation_energy_eV": 9.18, "bare_electron_affinity_eV": 1.32}, "film": {"formula": "CuI", "space_group": "F-43m", "lattice_lengths_A": [5.985, 5.985, 5.985], "face": "(110)", "cells_in_the_ending": 1, "outer_planes_before_relaxing": "CuI, CuI at 2.1 Å", "on_the_relaxed_bare_face": "each element's outermost atom lies at a depth of 0.0 Å for I and 1.2 Å for Cu", "note": "The lattice lengths are the unstrained crystal's, and the bare levels the strained film's.", "hse06_gap_eV": 2.56, "r2scan_rvv10_gap_without_spin_orbit_coupling_eV": 1.67, "spin_orbit_coupling_included": true, "bare_ionisation_energy_eV": 5.41, "bare_electron_affinity_eV": 2.85}, "fit": "4 cells of CuI(110) on 3 of SiO₂(01-11), in 100.0 Å² and 234 atoms; the film is strained by −0.3% and −1.0% in the plane and +0.7% along its normal", "values": {"valence_offset_eV": 3.79, "conduction_offset_eV": -1.52, "work_of_separation_J_per_m2": 0.14, "shortest_distance_across_A": 3.36, "interface_dipole_eV": 0.01, "alignment": "straddling (type I), with the lower conduction edge in CuI and the higher valence edge in CuI"}, "standard_errors": {}, "definitions": {"valence_offset_eV": "The film's valence edge less the substrate's.", "conduction_offset_eV": "The film's conduction edge less the substrate's.", "work_of_separation_J_per_m2": "The energy to part the interface into two relaxed slabs, with the film still strained.", "shortest_distance_across_A": "The shortest distance between an atom of the substrate and one of the film.", "interface_dipole_eV": "How far joining raises the film's levels against the substrate's, from where a common vacuum level puts them."}, "search": ["the learned potential PET-MAD, with D3's dispersion, relaxed 32 placings, and has a work of separation of 0.37 J/m² for the first joined cell, against its own bare slabs", "SiO₂ ends, before relaxing and in one cell of its face, in O, SiO at 0.9 Å, SiO₂ at 1.3 Å, SiO at 1.7 Å", "CuI ends, before relaxing and in one cell of its face, in CuI, CuI at 2.1 Å"], "other_endings": [], "bonding": "shortest distance across 3.36 Å (I–O, the film's atom first); contacts within 1.17 times their covalent radii and 0.7 Å of both atoms' shortest: none", "structure": {"cell_A": [[-2.437, 6.84, 0.0], [-12.185, -6.84, 0.0], [0.0, 0.0, 51.84]], "symbols": "O Si O O Si O O Si O O Si O O Si O O Si O O Si O O Si O O Si O O Si O O Si O O Si O O Si O O Si O O Si O O Si O O Si O O Si O O Si O O Si O O Si O O Si O O Si O O Si O O Si O O Si O O Si O O Si O O Si O O Si O O Si O O Si O O Si O O Si O O Si O O Si O O Si O O Si O O Si O O Si O O Si O O Si O O Si O O Si O O Si O O Si O O Si O O Si O O Si O O Si O O Si O O Si O O Si O O Si O Cu I Cu I Cu I Cu I Cu I Cu I Cu I Cu I Cu I Cu I Cu I Cu I Cu I Cu I Cu I Cu I Cu I Cu I Cu I Cu I Cu I Cu I Cu I Cu I Cu I Cu I Cu I Cu I Cu I Cu I Cu I Cu I Cu I Cu I Cu I Cu I", "substrate_atoms": 162, "positions_from_the_learned_potential_A": [[-3.77, -1.36, 6.6], [-5.94, 0.56, 8.57], [-7.94, 3.47, 7.4], [-4.99, 1.62, 7.86], [-4.58, -2.02, 7.71], [-7.45, 0.99, 8.41], [-3.23, 5.86, 8.5], [-8.44, 2.27, 8.28], [-6.17, 4.31, 9.07], [-8.65, 2.71, 9.84], [-6.15, 4.7, 10.6], [-5.6, 0.84, 10.51], [-2.73, -0.87, 10.89], [-4.7, 2.24, 11.04], [-5.13, -1.7, 11.24], [-5.73, 3.39, 11.46], [-1.28, -0.51, 11.46], [-8.64, 1.92, 12.29], [-1.33, -0.19, 13.03], [-8.62, 2.18, 13.89], [-3.2, -1.73, 14.04], [-7.66, 3.44, 14.21], [-2.26, -0.44, 14.32], [-5.22, 2.52, 14.44], [-8.07, 0.85, 14.61], [-6.18, 3.78, 14.76], [-1.33, -0.68, 15.61], [-6.2, 4.04, 16.35], [-1.31, -0.42, 17.21], [-8.07, 2.51, 17.36], [-5.22, 0.84, 17.53], [-7.14, 3.8, 17.64], [-2.78, -0.09, 17.76], [-3.2, 5.08, 17.93], [-8.62, 1.18, 18.08], [-6.2, 3.55, 18.93], [-8.64, 1.44, 19.68], [-6.18, 3.9, 20.52], [-0.66, -0.03, 21.04], [-5.22, 5.19, 20.78], [-4.61, 1.3, 21.04], [-5.27, -2.63, 20.96], [-5.59, 2.57, 21.22], [-3.77, 5.42, 21.48], [-8.42, 1.26, 22.27], [-4.0, 5.44, 23.11], [-8.59, 1.32, 23.88], [-6.3, 4.22, 23.17], [-7.64, 2.43, 24.6], [-2.89, -1.59, 24.02], [-5.25, 1.75, 24.17], [-3.45, -0.15, 24.47], [-6.18, 3.06, 24.35], [-5.36, 4.17, 25.29], [-13.51, -1.36, 6.6], [-1.07, 0.56, 8.57], [-3.07, 3.47, 7.4], [-12.3, -5.22, 7.86], [-2.14, 4.82, 7.71], [-2.57, 0.99, 8.41], [-10.54, -0.98, 8.5], [-3.56, 2.27, 8.28], [-13.48, -2.53, 9.07], [-3.77, 2.71, 9.84], [-13.46, -2.14, 10.6], [-0.72, 0.84, 10.51], [-12.47, -0.87, 10.89], [-12.01, -4.6, 11.04], [-2.69, 5.14, 11.24], [-13.04, -3.45, 11.46], [-11.03, -0.51, 11.46], [-3.77, 1.92, 12.29], [-11.08, -0.19, 13.03], [-3.74, 2.18, 13.89], [-12.95, -1.73, 14.04], [-2.78, 3.44, 14.21], [-12.01, -0.44, 14.32], [-12.53, -4.32, 14.44], [-3.2, 0.85, 14.61], [-13.49, -3.06, 14.76], [-11.08, -0.68, 15.61], [-13.51, -2.8, 16.35], [-11.05, -0.42, 17.21], [-3.2, 2.51, 17.36], [-0.35, 0.84, 17.53], [-2.26, 3.8, 17.64], [-12.53, -0.09, 17.76], [-10.51, -1.76, 17.93], [-3.74, 1.18, 18.08], [-1.33, 3.55, 18.93], [-3.77, 1.44, 19.68], [-13.49, -2.94, 20.52], [-10.42, -0.02, 21.03], [-12.53, -1.65, 20.78], [-11.92, -5.54, 21.04], [-2.83, 4.21, 20.97], [-12.9, -4.27, 21.22], [-11.08, -1.42, 21.48], [-3.54, 1.27, 22.27], [-11.31, -1.39, 23.11], [-3.72, 1.33, 23.88], [-13.61, -2.63, 23.17], [-2.76, 2.43, 24.61], [-12.63, -1.59, 24.02], [-12.56, -5.09, 24.17], [-13.2, -0.16, 24.47], [-1.3, 3.06, 24.35], [-12.66, -2.67, 25.29], [-8.64, -1.36, 6.6], [-10.82, 0.56, 8.57], [-10.38, -3.37, 7.4], [-9.86, 1.62, 7.86], [-9.45, -2.02, 7.71], [-12.32, 0.99, 8.41], [-5.67, -0.98, 8.5], [-10.88, -4.57, 8.28], [-8.6, -2.53, 9.07], [-11.08, -4.13, 9.84], [-8.59, -2.14, 10.6], [-10.47, 0.84, 10.51], [-7.6, -0.87, 10.89], [-9.58, 2.24, 11.04], [-10.01, -1.7, 11.24], [-8.17, -3.45, 11.46], [-6.15, -0.51, 11.46], [-11.08, -4.92, 12.29], [-6.2, -0.19, 13.03], [-11.05, -4.66, 13.89], [-8.07, -1.73, 14.04], [-10.09, -3.4, 14.21], [-7.14, -0.44, 14.32], [-10.09, 2.52, 14.44], [-12.95, 0.85, 14.61], [-8.62, -3.06, 14.76], [-6.2, -0.68, 15.61], [-8.64, -2.8, 16.35], [-6.18, -0.42, 17.21], [-10.51, -4.33, 17.36], [-10.09, 0.84, 17.53], [-9.57, -3.04, 17.64], [-7.66, -0.09, 17.76], [-5.64, -1.76, 17.93], [-11.05, -5.66, 18.08], [-8.64, -3.29, 18.93], [-11.08, -5.4, 19.68], [-8.61, -2.94, 20.52], [-5.54, -0.02, 21.04], [-7.66, -1.65, 20.78], [-9.49, 1.3, 21.03], [-10.14, -2.63, 20.97], [-8.02, -4.27, 21.22], [-6.21, -1.42, 21.48], [-10.86, -5.57, 22.27], [-6.43, -1.4, 23.11], [-11.03, -5.51, 23.88], [-8.73, -2.63, 23.17], [-10.08, -4.41, 24.61], [-7.76, -1.6, 24.03], [-10.12, 1.75, 24.17], [-8.32, -0.16, 24.48], [-8.61, -3.79, 24.35], [-7.79, -2.68, 25.29], [-7.0, -3.03, 43.95], [-8.78, -4.37, 45.24], [-9.99, -3.87, 43.08], [-10.07, -1.16, 42.95], [-6.5, -3.61, 41.0], [-8.93, -4.46, 40.79], [-10.22, -3.59, 38.73], [-10.23, -1.0, 38.73], [-6.56, -3.59, 36.6], [-9.01, -4.42, 36.6], [-10.22, -3.59, 34.47], [-10.23, -1.0, 34.47], [-6.51, -3.61, 32.25], [-8.96, -4.46, 32.39], [-10.04, -3.88, 30.1], [-10.12, -1.15, 30.25], [-6.99, -3.03, 29.17], [-8.82, -4.33, 27.93], [-11.88, 0.39, 43.95], [-13.65, -0.95, 45.24], [-2.68, 6.39, 43.08], [-12.51, -4.58, 42.95], [-11.38, -0.19, 41.0], [-13.81, -1.04, 40.79], [-0.47, -0.17, 38.73], [-12.66, -4.42, 38.73], [-11.43, -0.17, 36.6], [-13.88, -1.0, 36.6], [-0.47, -0.17, 34.47], [-12.66, -4.42, 34.47], [-11.39, -0.19, 32.25], [-13.83, -1.04, 32.39], [-2.73, 6.38, 30.1], [-12.56, -4.57, 30.25], [-11.87, 0.39, 29.18], [-13.7, -0.91, 27.93], [-2.13, 3.81, 43.95], [-3.9, 2.47, 45.24], [-5.11, 2.97, 43.08], [-2.76, -1.16, 42.95], [-1.63, 3.23, 41.0], [-4.06, 2.38, 40.79], [-5.34, 3.25, 38.73], [-2.91, -1.0, 38.73], [-1.69, 3.25, 36.6], [-4.13, 2.42, 36.6], [-5.34, 3.25, 34.47], [-2.91, -1.0, 34.47], [-1.64, 3.23, 32.25], [-4.09, 2.38, 32.39], [-5.17, 2.96, 30.11], [-2.81, -1.15, 30.25], [-2.12, 3.81, 29.17], [-3.95, 2.51, 27.93], [-4.57, 0.39, 43.95], [-6.34, -0.95, 45.24], [-7.55, -0.45, 43.08], [-7.64, 2.26, 42.95], [-4.07, -0.19, 41.0], [-6.5, -1.04, 40.79], [-7.78, -0.17, 38.73], [-7.79, 2.42, 38.73], [-4.12, -0.17, 36.6], [-6.57, -1.0, 36.6], [-7.78, -0.17, 34.47], [-7.79, 2.42, 34.47], [-4.08, -0.19, 32.25], [-6.52, -1.04, 32.39], [-7.6, -0.46, 30.1], [-7.69, 2.27, 30.25], [-4.56, 0.39, 29.18], [-6.39, -0.91, 27.93]], "relaxed_positions_A": [[-3.77, -1.36, 6.6], [-5.94, 0.56, 8.57], [-7.94, 3.47, 7.4], [-4.99, 1.62, 7.86], [-4.58, -2.02, 7.71], [-7.45, 0.99, 8.41], [-3.23, 5.86, 8.5], [-8.44, 2.27, 8.28], [-6.17, 4.31, 9.07], [-8.65, 2.71, 9.84], [-6.15, 4.7, 10.6], [-5.6, 0.84, 10.51], [-2.73, -0.87, 10.89], [-4.7, 2.24, 11.04], [-5.13, -1.7, 11.24], [-5.73, 3.39, 11.46], [-1.28, -0.51, 11.46], [-8.64, 1.92, 12.29], [-1.33, -0.19, 13.03], [-8.62, 2.18, 13.89], [-3.2, -1.73, 14.04], [-7.66, 3.44, 14.21], [-2.26, -0.44, 14.32], [-5.22, 2.52, 14.44], [-8.07, 0.85, 14.61], [-6.18, 3.78, 14.76], [-1.33, -0.68, 15.61], [-6.2, 4.04, 16.35], [-1.31, -0.42, 17.21], [-8.07, 2.51, 17.36], [-5.22, 0.84, 17.53], [-7.14, 3.8, 17.64], [-2.78, -0.09, 17.76], [-3.2, 5.08, 17.93], [-8.62, 1.18, 18.08], [-6.2, 3.55, 18.93], [-8.64, 1.44, 19.68], [-6.18, 3.9, 20.52], [-0.67, -0.02, 21.03], [-5.22, 5.19, 20.78], [-4.62, 1.3, 21.03], [-5.27, -2.63, 20.96], [-5.59, 2.57, 21.22], [-3.77, 5.42, 21.48], [-8.42, 1.27, 22.27], [-4.0, 5.45, 23.11], [-8.6, 1.33, 23.89], [-6.3, 4.22, 23.18], [-7.64, 2.43, 24.62], [-2.89, -1.58, 24.03], [-5.25, 1.76, 24.18], [-3.45, -0.15, 24.48], [-6.18, 3.07, 24.36], [-5.36, 4.18, 25.3], [-13.51, -1.36, 6.6], [-1.07, 0.56, 8.57], [-3.07, 3.47, 7.4], [-12.3, -5.22, 7.86], [-2.14, 4.82, 7.71], [-2.57, 0.99, 8.41], [-10.54, -0.98, 8.5], [-3.56, 2.27, 8.28], [-13.48, -2.53, 9.07], [-3.77, 2.71, 9.84], [-13.46, -2.14, 10.6], [-0.72, 0.84, 10.51], [-12.47, -0.87, 10.89], [-12.01, -4.6, 11.04], [-2.69, 5.14, 11.24], [-13.04, -3.45, 11.46], [-11.03, -0.51, 11.46], [-3.77, 1.92, 12.29], [-11.08, -0.19, 13.03], [-3.74, 2.18, 13.89], [-12.95, -1.73, 14.04], [-2.78, 3.44, 14.21], [-12.01, -0.44, 14.32], [-12.53, -4.32, 14.44], [-3.2, 0.85, 14.61], [-13.49, -3.06, 14.76], [-11.08, -0.68, 15.61], [-13.51, -2.8, 16.35], [-11.05, -0.42, 17.21], [-3.2, 2.51, 17.36], [-0.35, 0.84, 17.53], [-2.26, 3.8, 17.64], [-12.53, -0.09, 17.76], [-10.51, -1.76, 17.93], [-3.74, 1.18, 18.08], [-1.33, 3.55, 18.93], [-3.77, 1.44, 19.68], [-13.49, -2.94, 20.52], [-10.42, -0.02, 21.03], [-12.53, -1.65, 20.78], [-11.93, -5.54, 21.03], [-2.83, 4.21, 20.97], [-12.9, -4.27, 21.22], [-11.08, -1.42, 21.47], [-3.55, 1.26, 22.27], [-11.3, -1.4, 23.1], [-3.72, 1.34, 23.88], [-13.6, -2.62, 23.17], [-2.76, 2.44, 24.59], [-12.62, -1.6, 24.02], [-12.56, -5.1, 24.16], [-13.18, -0.16, 24.47], [-1.29, 3.05, 24.34], [-12.64, -2.68, 25.28], [-8.64, -1.36, 6.6], [-10.82, 0.56, 8.57], [-10.38, -3.37, 7.4], [-9.86, 1.62, 7.86], [-9.45, -2.02, 7.71], [-12.32, 0.99, 8.41], [-5.67, -0.98, 8.5], [-10.88, -4.57, 8.28], [-8.6, -2.53, 9.07], [-11.08, -4.13, 9.84], [-8.59, -2.14, 10.6], [-10.47, 0.84, 10.51], [-7.6, -0.87, 10.89], [-9.58, 2.24, 11.04], [-10.01, -1.7, 11.24], [-8.17, -3.45, 11.46], [-6.15, -0.51, 11.46], [-11.08, -4.92, 12.29], [-6.2, -0.19, 13.03], [-11.05, -4.66, 13.89], [-8.07, -1.73, 14.04], [-10.09, -3.4, 14.21], [-7.14, -0.44, 14.32], [-10.09, 2.52, 14.44], [-12.95, 0.85, 14.61], [-8.62, -3.06, 14.76], [-6.2, -0.68, 15.61], [-8.64, -2.8, 16.35], [-6.18, -0.42, 17.21], [-10.51, -4.33, 17.36], [-10.09, 0.84, 17.53], [-9.57, -3.04, 17.64], [-7.66, -0.09, 17.76], [-5.64, -1.76, 17.93], [-11.05, -5.66, 18.08], [-8.64, -3.29, 18.93], [-11.08, -5.4, 19.68], [-8.61, -2.94, 20.52], [-5.54, -0.02, 21.03], [-7.66, -1.65, 20.78], [-9.49, 1.3, 21.04], [-10.14, -2.63, 20.96], [-8.02, -4.27, 21.22], [-6.21, -1.42, 21.47], [-10.86, -5.59, 22.26], [-6.43, -1.38, 23.1], [-11.03, -5.52, 23.87], [-8.73, -2.62, 23.17], [-10.09, -4.4, 24.58], [-7.76, -1.58, 24.02], [-10.13, 1.75, 24.17], [-8.33, -0.15, 24.48], [-8.61, -3.78, 24.35], [-7.78, -2.67, 25.28], [-6.99, -3.05, 43.95], [-8.76, -4.38, 45.24], [-9.97, -3.88, 43.08], [-10.06, -1.17, 42.95], [-6.49, -3.62, 41.0], [-8.92, -4.48, 40.79], [-10.2, -3.6, 38.73], [-10.21, -1.02, 38.73], [-6.55, -3.6, 36.6], [-8.99, -4.44, 36.6], [-10.2, -3.6, 34.47], [-10.21, -1.02, 34.47], [-6.5, -3.62, 32.26], [-8.94, -4.47, 32.39], [-10.09, -3.9, 30.15], [-10.11, -1.17, 30.23], [-6.94, -3.02, 29.11], [-8.81, -4.36, 28.0], [-11.86, 0.37, 43.95], [-13.64, -0.96, 45.24], [-2.66, 6.38, 43.08], [-12.49, -4.59, 42.95], [-11.36, -0.2, 41.0], [-13.79, -1.06, 40.79], [-0.45, -0.18, 38.73], [-12.65, -4.44, 38.73], [-11.42, -0.18, 36.6], [-13.87, -1.02, 36.6], [-0.45, -0.18, 34.47], [-12.65, -4.44, 34.47], [-11.37, -0.2, 32.24], [-13.82, -1.04, 32.39], [-2.76, 6.39, 30.15], [-12.59, -4.57, 30.25], [-11.88, 0.36, 29.22], [-13.74, -0.87, 27.96], [-2.11, 3.79, 43.95], [-3.89, 2.46, 45.24], [-5.1, 2.96, 43.08], [-2.75, -1.17, 42.95], [-1.61, 3.22, 41.0], [-4.05, 2.36, 40.79], [-5.33, 3.24, 38.73], [-2.9, -1.02, 38.73], [-1.67, 3.24, 36.6], [-4.12, 2.4, 36.6], [-5.33, 3.24, 34.47], [-2.9, -1.02, 34.47], [-1.64, 3.23, 32.27], [-4.08, 2.37, 32.39], [-5.18, 2.94, 30.13], [-2.82, -1.18, 30.25], [-2.11, 3.82, 29.15], [-3.94, 2.49, 27.96], [-4.55, 0.37, 43.95], [-6.33, -0.96, 45.24], [-7.54, -0.46, 43.08], [-7.62, 2.25, 42.95], [-4.05, -0.2, 41.0], [-6.48, -1.06, 40.79], [-7.76, -0.18, 38.73], [-7.77, 2.4, 38.73], [-4.11, -0.18, 36.6], [-6.56, -1.02, 36.6], [-7.76, -0.18, 34.47], [-7.77, 2.4, 34.47], [-4.07, -0.2, 32.25], [-6.52, -1.04, 32.37], [-7.6, -0.46, 30.1], [-7.69, 2.26, 30.23], [-4.54, 0.37, 29.18], [-6.37, -0.88, 27.91]], "largest_force_eV_per_A": 0.027}, "notes_on_the_results": {"warnings": ["The slab of SiO₂ carries a field, by which its levels are put 0.17 eV higher at the interface than in its middle. The values are less sure for that.", "Alone, the slab of SiO₂ has states deep in its gap, as a face that isn't fully reconstructed does. Its bare levels, the dipole and the work may therefore be far from a real surface's, and so may the line-up where the crystals hardly bond.", "The joined cell has rearranged, moving an atom of O in SiO₂ by 1.9 Å and an atom of Cu in CuI by 1.3 Å, and another search could end elsewhere.", "Alone, the slab of SiO₂ has rearranged, moving an atom of O by 1.9 Å, much as in the joined cell. Its bare levels are that slab's, and the work is measured against it.", "Alone, the slab of CuI has rearranged, moving an atom of Cu by 1.3 Å, much as in the joined cell. Its bare levels are that slab's, and the work is measured against it.", "The comparison with measurements had each search's own bare slabs and joined cell, so it doesn't test a work that is found this way."]}, "run_times": ["structure search with the learned potential PET-MAD and D3 (234 atoms): 1,045 s on 16 vCPUs (AMD EPYC).", "r²SCAN+rVV10 potentials and edges of a bulk crystal in our DFT code, 2 runs (2 to 9 atoms): 8 to 13 s each on 16 vCPUs (AMD EPYC, Intel Xeon).", "HSE06 band edges of a bulk crystal in our DFT code, 2 runs (2 to 9 atoms): 7 to 16 s each on 16 vCPUs (AMD EPYC).", "r²SCAN+rVV10 relaxation of a slab in our DFT code, 3 runs (72 to 234 atoms): 38 to 1,363 s each on 16 vCPUs (AMD EPYC, Intel Xeon).", "r²SCAN+rVV10 single point of a slab in our DFT code, 3 runs (72 to 234 atoms): 88 to 494 s each on 16 vCPUs (AMD EPYC).", "r²SCAN+rVV10 single point of the table's slab in our DFT code (162 atoms): 93 s on 16 vCPUs (AMD EPYC).", "r²SCAN+rVV10 single point of a slab in our DFT code, 3 runs (162 to 234 atoms): 56 to 748 s each on 16 vCPUs (AMD EPYC, Intel Xeon).", "r²SCAN+rVV10 single point of a slab in our DFT code (72 atoms): 209 s on 8 vCPUs (Intel Xeon).", "potentials and band edges of a bulk crystal in our DFT code, in r²SCAN+rVV10, 2 runs (2 to 9 atoms): 6 to 9 s each on 16 vCPUs (Intel Xeon).", "search of a film's placings with the learned potential PET-MAD and D3 (234 atoms): 265 s on 16 vCPUs (AMD EPYC).", "r²SCAN+rVV10 relaxation of a slab in our DFT code (234 atoms): 197 s on 32 vCPUs (AMD EPYC).", "HSE06 band edges of SiO₂, at listed points and over the zone, in our DFT code (9 atoms): 8 s on 16 vCPUs (AMD EPYC).", "HSE06 band edges of CuI, at listed points and over the zone, in our DFT code (2 atoms): 8 s on 16 vCPUs (AMD EPYC)."]}